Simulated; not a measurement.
{"formula": "KLa2TaO6", "space_group": "C2/m", "property": "phonon spectrum", "method": {"name": "harmonic phonons by finite displacements in r²SCAN", "program": "The DFT code for the forces and phonopy 4.13 for the interpolation, with our own scripts for the force constants and sums", "known_error": "In our tests of r²SCAN on insulators without moments, the highest optical frequency at Γ, without any longitudinal shift, was typically 1.3% from the measured one (91 crystals) and the entropy at 298 K 1.2% (62), with nine in ten within about 6 and 4%, but one soft polar mode was 30% too low."}, "notes": ["The force constants are from frozen waves at 6 distinct wavevectors, on a superlattice that is at least 11 Å across.", "The LO–TO splitting is from Born charges and ε∞ found by perturbation theory with r²SCAN.", "The optical frequencies at Γ are without the shift of the longitudinal modes.", "The sums over the modes are given whether or not the crystal survives to each temperature, and leave out anharmonicity and thermal expansion.", "An instability between the calculated wavevectors could be missed, as could a weak one to a uniform strain.", "The Debye temperature is that of a Debye spectrum with the same mean frequency, and can lie far from the usual one, which rests on the sound waves.", "The dispersion's lines are in the reciprocal axes of the conventional cell, and run from Γ up to the wave that doubles the primitive cell. A point with * is interpolated, which is least sure for the lowest branches, and can make a real mode imaginary. At ζ = 0 the longitudinal modes have their shift for that direction.", "Wavevectors q are in the reciprocal axes of the conventional cell.", "The values leave out spin–orbit coupling.", "The remaining notes are on the crystal's structure and ground state.", "In a wide-gap oxide of Ti, V, Nb, Ta, Mo or W, the gap in r²SCAN is typically 0 to 15% below the measured edge of absorption, by our tests."], "values": {"has_imaginary_modes": false, "highest_frequency_cm-1": 839, "optical_frequencies_at_gamma_cm-1": [80, 86, 109, 110, 110, 115, 115, 124, 132, 133, 135, 136, 136, 142, 149, 153, 160, 166, 170, 181, 187, 193, 205, 214, 215, 216, 225, 227, 269, 279, 297, 305, 318, 319, 324, 333, 346, 346, 356, 361, 373, 402, 414, 459, 466, 504, 508, 510, 515, 551, 553, 567, 573, 691, 703, 801, 808], "highest_longitudinal_frequency_at_gamma_cm-1": 839, "frequencies_at_zone_boundary_cm-1": {"q = (0, 0, 1/2)": [38, 45, 59, 67, 77, 102, 107, 108, 112, 117, 120, 124, 130, 137, 139, 143, 152, 156, 156, 157, 168, 171, 174, 180, 193, 208, 211, 222, 230, 236, 241, 269, 283, 287, 294, 308, 318, 335, 337, 344, 347, 352, 378, 396, 402, 423, 460, 504, 505, 516, 516, 527, 550, 554, 559, 585, 691, 730, 801, 838], "q = (1, 0, 0)": [59, 66, 66, 74, 99, 100, 101, 108, 112, 119, 123, 127, 127, 130, 138, 143, 143, 148, 154, 169, 174, 174, 177, 183, 185, 188, 203, 222, 232, 239, 248, 267, 275, 284, 302, 305, 315, 334, 334, 340, 347, 352, 372, 409, 427, 444, 450, 472, 508, 512, 514, 531, 551, 551, 601, 640, 680, 717, 805, 806], "q = (1, 0, 1/2)": [68, 71, 76, 80, 86, 89, 108, 109, 109, 120, 125, 127, 129, 131, 131, 138, 147, 150, 150, 154, 175, 180, 184, 189, 196, 203, 205, 210, 223, 239, 239, 254, 282, 293, 304, 309, 314, 338, 338, 340, 350, 351, 380, 397, 427, 440, 449, 481, 499, 508, 511, 538, 549, 554, 597, 614, 686, 723, 808, 810], "q = (1/2, 1/2, 1/2)": [72, 84, 86, 88, 90, 94, 99, 102, 106, 108, 113, 121, 123, 135, 141, 149, 155, 156, 159, 161, 172, 175, 181, 192, 195, 201, 227, 236, 238, 243, 262, 265, 300, 306, 308, 322, 337, 340, 342, 347, 374, 380, 388, 400, 425, 428, 454, 464, 477, 489, 525, 526, 563, 573, 604, 609, 676, 697, 803, 809], "q = (1/2, 1/2, 0)": [77, 78, 80, 90, 94, 96, 101, 105, 108, 112, 115, 122, 126, 127, 133, 141, 146, 152, 165, 167, 174, 176, 188, 190, 198, 202, 225, 226, 238, 247, 256, 266, 282, 308, 310, 321, 338, 341, 357, 363, 371, 378, 382, 391, 421, 429, 457, 460, 482, 483, 524, 528, 564, 577, 600, 620, 678, 695, 801, 804]}, "dispersion_cm-1": {"(ζ, 0, 0)": {"ζ = 0": [0, 0, 0, 80, 86, 109, 110, 110, 115, 115, 125, 133, 133, 135, 136, 136, 142, 149, 153, 160, 167, 181, 187, 189, 193, 205, 214, 215, 216, 225, 230, 269, 279, 305, 318, 318, 319, 333, 344, 346, 346, 361, 373, 401, 414, 437, 459, 471, 504, 510, 515, 534, 551, 553, 567, 654, 691, 706, 801, 808], "ζ = 1/2*": [33, 34, 68, 80, 96, 101, 102, 108, 112, 119, 120, 127, 127, 133, 134, 139, 142, 148, 156, 163, 174, 181, 183, 187, 194, 194, 202, 219, 227, 233, 234, 266, 279, 289, 314, 315, 327, 331, 335, 338, 350, 353, 372, 409, 418, 439, 456, 471, 506, 514, 517, 526, 551, 552, 584, 648, 684, 714, 803, 807], "ζ = 1": [59, 66, 66, 74, 99, 100, 101, 108, 112, 119, 123, 127, 127, 130, 138, 143, 143, 148, 154, 169, 174, 174, 177, 183, 185, 188, 203, 222, 232, 239, 248, 267, 275, 284, 302, 305, 315, 334, 334, 340, 347, 352, 372, 409, 427, 444, 450, 472, 508, 512, 514, 531, 551, 551, 601, 640, 680, 717, 805, 806]}, "(0, ζ, 0)": {"ζ = 0": [0, 0, 0, 80, 86, 109, 110, 110, 115, 118, 124, 132, 133, 135, 136, 142, 142, 149, 153, 160, 166, 170, 181, 193, 197, 205, 214, 215, 217, 226, 227, 269, 297, 298, 305, 318, 321, 324, 346, 346, 356, 361, 373, 402, 414, 446, 459, 466, 508, 510, 513, 515, 551, 567, 573, 653, 691, 703, 801, 808], "ζ = 1/2*": [64, 74, 87, 90, 96, 101, 102, 105, 107, 111, 119, 119, 126, 129, 136, 139, 148, 150, 161, 162, 174, 181, 183, 192, 197, 203, 223, 234, 234, 253, 254, 267, 285, 298, 312, 321, 341, 342, 357, 361, 373, 379, 381, 387, 422, 428, 457, 460, 480, 485, 524, 527, 563, 577, 597, 624, 680, 694, 802, 804], "ζ = 1": [59, 66, 66, 74, 99, 100, 101, 108, 112, 119, 123, 127, 127, 130, 138, 143, 143, 148, 154, 169, 174, 174, 177, 183, 185, 188, 203, 222, 232, 239, 248, 267, 275, 284, 302, 305, 315, 334, 334, 340, 347, 352, 372, 409, 427, 444, 450, 472, 508, 512, 514, 531, 551, 551, 601, 640, 680, 717, 805, 806]}, "(0, 0, ζ)": {"ζ = 0": [0, 0, 0, 80, 86, 109, 110, 110, 115, 115, 129, 133, 135, 135, 136, 142, 149, 153, 153, 160, 168, 176, 181, 187, 193, 205, 214, 215, 216, 225, 231, 269, 279, 298, 305, 318, 319, 330, 333, 346, 346, 361, 373, 380, 414, 419, 459, 504, 504, 510, 515, 533, 551, 553, 567, 579, 691, 733, 801, 838], "ζ = 1/4*": [24, 26, 47, 74, 78, 102, 107, 112, 116, 122, 124, 128, 133, 134, 139, 140, 149, 155, 155, 157, 169, 171, 179, 184, 192, 206, 210, 221, 224, 230, 234, 268, 280, 298, 299, 313, 318, 329, 335, 345, 349, 355, 376, 387, 409, 422, 459, 504, 504, 512, 515, 531, 551, 553, 562, 583, 691, 731, 801, 838], "ζ = 1/2": [38, 45, 59, 67, 77, 102, 107, 108, 112, 117, 120, 124, 130, 137, 139, 143, 152, 156, 156, 157, 168, 171, 174, 180, 193, 208, 211, 222, 230, 236, 241, 269, 283, 287, 294, 308, 318, 335, 337, 344, 347, 352, 378, 396, 402, 423, 460, 504, 505, 516, 516, 527, 550, 554, 559, 585, 691, 730, 801, 838]}}, "density_of_states": {"bin_width_cm-1": 50, "percent_of_modes": [1, 9, 19, 13, 9, 5, 10, 6, 5, 5, 5, 5, 2, 2, 1, 0, 3]}, "mean_frequency_cm-1": 301, "mean_frequency_by_element_cm-1": {"K": 143, "La": 141, "Ta": 188, "O": 400}, "debye_temperature_of_the_mean_frequency_K": 578, "widest_gap_cm-1": 65, "branch_groups": [{"branches": 52, "range_cm-1": [0, 538], "kinetic_energy_percent": {"O": 55, "La": 23, "K": 12, "Ta": 11}}, {"branches": 4, "range_cm-1": [549, 657], "kinetic_energy_percent": {"O": 94}}, {"branches": 2, "range_cm-1": [676, 736], "kinetic_energy_percent": {"O": 92}}, {"branches": 2, "range_cm-1": [801, 839], "kinetic_energy_percent": {"O": 97}}], "zero_point_energy_meV_per_atom": 56.0, "vibrational_free_energy_meV_per_atom": {"50 K": 56, "100 K": 54, "200 K": 41, "298 K": 21, "600 K": -80, "1000 K": -270}, "vibrational_entropy_J_per_K_mol_atoms": {"50 K": 1.9, "100 K": 6.8, "200 K": 16.2, "298 K": 23.7, "600 K": 39.3, "1000 K": 51.5}, "isochoric_heat_capacity_J_per_K_mol_atoms": {"50 K": 4.2, "100 K": 10.2, "200 K": 17.1, "298 K": 20.4, "600 K": 23.5, "1000 K": 24.4}, "isochoric_specific_heat_at_298_K_J_per_g_K": 0.343, "mean_on_site_force_constant_N_per_m": {"K": 52, "La": 198, "Ta": 663, "O": 181}, "rms_displacement_along_one_axis_at_298_K_Å": {"K": 0.111, "La": 0.07, "Ta": 0.064, "O": 0.09}, "rms_displacement_along_one_axis_at_0_K_Å": {"K": 0.057, "La": 0.032, "Ta": 0.028, "O": 0.059}, "rms_displacement_by_axis_at_298_K_Å": {"K": {"a": 0.099, "b": 0.111, "c": 0.119}, "La": {"a": 0.07, "b": 0.068, "c": 0.072}, "Ta": {"a": 0.065, "b": 0.065, "c": 0.062}, "O": {"a": 0.088, "b": 0.089, "c": 0.095}}}, "structure": {"cell": {"a": 12.774, "b": 5.794, "c": 8.891, "beta": 106.1}, "sites": [["K", "4i", 0.1148, 0, 0.4812], ["La", "4i", 0.1292, 0, 0.9274], ["La", "4i", 0.4105, 0, 0.7925], ["Ta", "4i", 0.3407, 0, 0.2967], ["O", "4g", 0, 0.2522, 0], ["O", "4i", 0.3223, 0, 0.4945], ["O", "8j", 0.0491, 0.2704, 0.7057], ["O", "8j", 0.2375, 0.2302, 0.1697]], "relaxed_in": "r²SCAN", "starting_structure": "a guess, made by putting other elements into another crystal's structure, and relaxing or resizing it with learned potentials"}, "ground_state": {"method": "r²SCAN", "program": "dft", "energy_above_hull_meV_per_atom": 0, "magnetic_order": "none"}, "notes_on_the_results": {"notes": ["The zone's boundary is listed only where a wave doubles the cell. The softest mode there has 58% of its kinetic energy on La, 26% on Ta and 15% on O, and moves the atoms mostly along a."]}, "run_times": {"this_property": ["r²SCAN single point (20 atoms, 48 k-points): 19 s on 4 vCPUs (Intel Xeon).", "r²SCAN single point, 150 runs: from 7 s (20 atoms, 48 k-points) to 51 s (40 atoms, 24 k-points) on 16 vCPUs, summing to 53 min.", "r²SCAN DFPT permittivity and Born charges with their ground state (20 atoms, 30 k-points, further k-points of its own for the field's response): 17 s on 16 vCPUs (Intel Xeon).", "phonopy, phonon spectrum and thermal properties from given force constants (20 atoms): 7 s on 4 vCPUs (AMD EPYC).", "phonopy, phonon density of states from given force constants (20 atoms): 4 s on 4 vCPUs (AMD EPYC).", "phonopy, phonon dispersion from given force constants (20 atoms): 1 s on 4 vCPUs (AMD EPYC).", "Together these used 14 vCPU-hours."]}}